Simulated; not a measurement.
{"series": "incorporation of an adatom, as the dopant changes (its sublattice: cation sites; crystal: GaAs; face: (110); cover: none)", "what_changes": "the dopant", "about": "These values are gathered from the members' own records, and the series may have further members that aren't given here. A pair of members is compared in the methods that have both. The methods disagree on it if two put it in opposite orders, each by more than any stated margin, and it's otherwise too close to tell if one is within that margin. Signs are counted likewise. A percentage is null where the mean size is within the margin. Agreement between methods doesn't show that they're right.", "quantities": [{"quantity": "the incorporation energy, in eV", "methods_and_checks": ["Plane-wave PAW DFT on slabs in the DFT code, with no zero-point terms. A learned potential proposed the structures, r²SCAN+rVV10 converged them, and any other method is a single point on those. This sort of energy hasn't been checked against measurements. RPBE has no dispersion term, so can put a state that dispersion binds, as it does a large adsorbed molecule, far too high. The methods' agreement is therefore also counted without it."], "members": [{"member": "Al", "note": "Its own record lists a doubt.", "r²SCAN+rVV10": -0.57, "HSE06-D3(BJ)": -0.67, "rev-vdW-DF2": -0.59, "RPBE": -0.64}, {"member": "Be", "r²SCAN+rVV10": -1.12, "HSE06-D3(BJ)": -1.19, "rev-vdW-DF2": -1.22, "RPBE": -1.22, "ωB97M-V": -1.09}, {"member": "In", "r²SCAN+rVV10": 0.43, "HSE06-D3(BJ)": 0.39, "rev-vdW-DF2": 0.4, "RPBE": 0.46}, {"member": "Mg", "r²SCAN+rVV10": -0.4, "HSE06-D3(BJ)": -0.41, "rev-vdW-DF2": -0.37, "RPBE": -0.35, "ωB97M-V": -0.46}, {"member": "Si", "r²SCAN+rVV10": -0.8, "HSE06-D3(BJ)": -0.82, "rev-vdW-DF2": -0.93, "RPBE": -0.96}, {"member": "Sn", "r²SCAN+rVV10": -0.03, "HSE06-D3(BJ)": -0.11, "rev-vdW-DF2": -0.14, "RPBE": -0.11, "ωB97M-V": -0.14}, {"member": "Zn", "r²SCAN+rVV10": -0.24, "HSE06-D3(BJ)": -0.24, "rev-vdW-DF2": -0.2, "RPBE": -0.19, "ωB97M-V": -0.23}], "agreement": {"margin": 0.03, "all methods but RPBE": {"on_each_member's_sign": {"agree": 6, "disagree": 0, "too_close_to_tell": 1}, "on_each_pair's_order": {"agree": 21, "disagree": 0}}, "all methods": {"on_each_member's_sign": {"agree": 6, "disagree": 0, "too_close_to_tell": 1}, "on_each_pair's_order": {"agree": 21, "disagree": 0}}, "HSE06-D3(BJ) against r²SCAN+rVV10": {"on_each_member's_sign": {"agree": 6, "disagree": 0, "too_close_to_tell": 1}, "on_each_pair's_order": {"agree": 21, "disagree": 0}, "mean_difference": -0.0457, "mean_absolute_difference_as_percent_of_the_mean_size": 8.9, "mean_absolute_difference_in_changes_between_members_as_percent_of_their_mean_size": 7.5}, "rev-vdW-DF2 against r²SCAN+rVV10": {"on_each_member's_sign": {"agree": 6, "disagree": 0, "too_close_to_tell": 1}, "on_each_pair's_order": {"agree": 21, "disagree": 0}, "mean_difference": -0.0457, "mean_absolute_difference_as_percent_of_the_mean_size": 12.8, "mean_absolute_difference_in_changes_between_members_as_percent_of_their_mean_size": 13.3}, "ωB97M-V against r²SCAN+rVV10": {"on_each_member's_sign": {"agree": 3, "disagree": 0, "too_close_to_tell": 1}, "on_each_pair's_order": {"agree": 6, "disagree": 0}, "mean_difference": -0.0325, "mean_absolute_difference_as_percent_of_the_mean_size": 11.7, "mean_absolute_difference_in_changes_between_members_as_percent_of_their_mean_size": 14.3}, "RPBE against r²SCAN+rVV10": {"on_each_member's_sign": {"agree": 6, "disagree": 0, "too_close_to_tell": 1}, "on_each_pair's_order": {"agree": 21, "disagree": 0}, "mean_difference": -0.04, "mean_absolute_difference_as_percent_of_the_mean_size": 15.0, "mean_absolute_difference_in_changes_between_members_as_percent_of_their_mean_size": 16.0}}}]}